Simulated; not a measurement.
{"formula": "Ra2ZrSe4", "space_group": "I4/mmm", "property": "orbital make-up of the electronic states", "method": {"name": "r²SCAN+rVV10, with Löwdin's projections of the states", "program": "our DFT code", "known_error": "In our tests on 61 crystals, our DFT code and VASP agreed within 0.05 eV on a centre and 1 point on a share nine times in ten, but another choice of orbitals often changes a share by 10 to 60% of itself, and typically moves a centre by 0.1 eV, or by 0.3 for an early metal's d and 0.7 for a metal's p."}, "notes": ["Our DFT code projects the states on free atoms' orbitals, made orthogonal by Löwdin's method, and our own script averages over energy, so counts and shares are approximate.", "A shell's centre is the mean energy of the middle 80% of its filled states, over all its element's atoms, and its marks are the means around their 10% and 90% points. Its count includes its share of the bonds, so a formally empty shell has one too.", "Energies are from the valence-band top, and states are counted down to −17 eV. A shell may have gaps between its marks, so its centre is a mean and needn't be a level. Weight in a distant band can pull a mark far out, and the centre too.", "The shares of the highest filled and the lowest empty state are means over any states that are degenerate with them. Those within 0.3 eV can differ, since a flatter band nearby can outweigh that state.", "The rest of the states lies in shells that aren't named, such as most elements' outer s, or in no orbital, as between the atoms. Most metals' empty p shells aren't projected on, so their neighbours' counts and shares take in part of that weight.", "The empty d shell of Ra is projected on for the shares, and not for the counts.", "The d shell of Ra is wide enough to take in part of the neighbours' states, so its weight in the filled states can be too high.", "These states are calculated without spin–orbit coupling, which would split Se 4p.", "The remaining notes are on the crystal's structure and ground state.", "Nearly all the compounds of Ra from which the hull is built are copies of like elements' compounds, so a missing competing phase is likelier than usual."], "caution": "The crystal's structure or ground state is in some doubt; see the notes after the results.", "structure": {"cell": {"a": 5.201, "c": 16.778}, "sites": [["Ra", "4e", 0, 0, 0.3582], ["Zr", "2a", 0, 0, 0], ["Se", "4c", 0, 0.5, 0], ["Se", "4e", 0, 0, 0.1622]], "relaxed_in": "r²SCAN+rVV10", "starting_structure": "a guess, made by putting other elements into another crystal's structure, with its cell estimated from like compounds, by learned potentials and a fit to DFT's volumes"}, "values": {"filled_shells": {"Zr 4d": {"electrons_per_atom": 2.8, "centre_eV": null, "lower_mark_eV": null, "upper_mark_eV": -1.4}, "Se 4p": {"electrons_per_atom": 5.0, "centre_eV": -1.7, "lower_mark_eV": -3.5, "upper_mark_eV": -0.3}}, "shares_within_0.3_eV_of_the_valence_band_top_percent": {"Se 4p": 91, "Ra 6d": 5, "Zr 4d": 1, "the rest": 3}, "shares_within_0.3_eV_of_the_conduction_band_bottom_percent": {"Zr 4d": 84, "Se 4p": 7, "Ra 6d": 5, "the rest": 4}, "shares_of_the_highest_filled_state_percent": {"Se 4p": 96, "Ra 6d": 2, "the rest": 1}, "shares_of_the_lowest_empty_state_percent": {"Zr 4d": 91, "Ra 6d": 6, "the rest": 4}}, "ground_state": {"method": "r²SCAN+rVV10", "program": "our DFT code", "energy_above_hull_meV_per_atom": 0, "magnetic_order": "none"}, "notes_on_the_results": {"notes": ["Part of Zr 4d lies far down, among the s bands, which pull its lower mark down to −9.5 eV, and can pull its centre too, which comes out at −3.10 eV, so neither is given as a value.", "The remaining notes are on the crystal's structure and ground state.", "At its size, the gap in r²SCAN+rVV10 is typically 20 to 40% too narrow, by our tests, and can be under half the real one."]}, "run_times": {"this_property": ["Our DFT code, r²SCAN+rVV10 single point with density of states, 2 runs (7 atoms, 6×6×6 k-mesh, 11×11×11 k-mesh for the density of states): 27 to 37 s each on 16 vCPUs (Intel Xeon).", "Of these, the runs added for the analysis of the shells (methods run: r²SCAN+rVV10) used 7.2 vCPU-minutes.", "Of these, the runs added for the analysis of the band edges (methods run: r²SCAN+rVV10) used 9.9 vCPU-minutes.", "A calculation may also rest on runs that weren't added for it."]}}